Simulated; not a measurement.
{"property": "segregation of a dopant, solute or vacancy to a planar fault", "host": "SiC", "host_structure": "4H", "fault": "triple Shockley stacking fault (5,3) on (0 0 0 1)", "guest": "S on a site of Si, neutral", "series": ["Guests on sites of Si at the triple Shockley stacking fault (5,3) on (0 0 0 1) in 4H-SiC"], "definition": "A segregation energy is that of the cell with the guest at a site, less that with it at the reference, 13.5 Å from the fault's middle. A negative one means that the fault binds the guest. The fault's numbers are Zhdanov's, counted towards the Si face. The record is for this charge alone, which needn't be the stable one. The perfect crystal has two unlike sites, and the reference is the lower, which is cubic. Far from the fault the hexagonal one lies 0.025 eV higher in r²SCAN, and that much of such a site's energy isn't the fault's doing.", "method": "r²SCAN in VASP 6.6.1, with plane waves and PAW, in a fixed periodic cell of 288 sites, in which the faults lie 30 Å apart and the guest 10.7 Å from its images. The learned potential PET-MAD, which knows no charge, relaxed 24 starts, with the guest or its neighbours pushed off each site. r²SCAN relaxed every atom, from each ideal site, and from six pushes of the guest or a neighbour, shaken and without symmetry. It took the PAW files C, Si and S, and our own optimiser moved the atoms. Any Bader charges are critic2's, on VASP's grid, and any moments are within the PAW spheres. The plane waves had a cutoff of 500 eV, with Gaussian smearing of 0.01 eV, and energies are taken to zero width. The k-mesh was 2×2×1, shifted off Γ. Each final structure was run with and without spin, unless it had closed shells and a gap of over 0.4 eV, and the lower state kept. HSE06 and PBEsol repeated the main sites as single points on r²SCAN's structures, at 500 and 500 eV. The structures were scaled by 1.001 for PBEsol, which brings the pure host to that functional's own volume. HSE06 began from r²SCAN's spin, at the one k-point (¼, ¼, ¼) and with a coarser grid for the orbitals, and its energies add r²SCAN's change from those to its own mesh and grid. There is no spin–orbit coupling, and no vibration or temperature. Neighbours are listed out to 2.30 Å, or to 1.22 times the nearest one's distance if that is more. The clean fault's and the perfect crystal's values are from smaller cells, with their own meshes and cutoffs.", "known_errors": "No segregation energy has been checked against a measurement. Wider or longer cells moved ten guests' energies by 0.003 eV (3%) on average, and at most by 0.019. A search with about three times the starts, and harder shakes, changed one of 32 cases drawn at random by over 0.01 eV: an interstitial H, by 0.08. None of those guests had a lone pair. Any checks and tests that are quoted were made in another program, our DFT code, on like cells. On 33 cases in semiconductors, the two programs' segregation energies differed on average by 0.005 eV (2%) in r²SCAN and 0.004 (2%) in HSE06, and at most by 0.04 of 1.5 eV.", "doubts": ["Some of these results are doubtful; see the notes after them."], "agreement": "The methods agree on the sign. They span 0.052, or 40% of their mean size.", "sites": [{"height_ang": -0.95, "r2SCAN": {"without_the_guest": {"stacking": "cubic", "neighbours_ang": "4 C at 1.884"}, "neighbours_ang": "3 C at 1.802", "move_off_the_site_ang": 0.54, "bader_charge_e": 0.1, "gap_on_a_mesh_that_misses_the_band_edges_eV": 1.12}}, {"height_ang": 1.57, "r2SCAN": {"without_the_guest": {"stacking": "hexagonal", "neighbours_ang": "3 C at 1.885, 1 C at 1.893"}, "neighbours_ang": "1 C at 1.787, 2 C at 1.799", "move_off_the_site_ang": 0.59, "bader_charge_e": 0.1, "gap_on_a_mesh_that_misses_the_band_edges_eV": 1.21}}, {"height_ang": -3.46, "r2SCAN": {"without_the_guest": {"stacking": "cubic", "neighbours_ang": "3 C at 1.883, 1 C at 1.888"}, "neighbours_ang": "3 C at 1.801", "move_off_the_site_ang": 0.53, "bader_charge_e": 0.1, "gap_on_a_mesh_that_misses_the_band_edges_eV": 1.07}}, {"height_ang": 4.09, "r2SCAN": {"without_the_guest": {"stacking": "cubic", "neighbours_ang": "4 C at 1.884"}, "neighbours_ang": "3 C at 1.804", "move_off_the_site_ang": 0.25, "bader_charge_e": 0.3, "gap_on_a_mesh_that_misses_the_band_edges_eV": 0.69}}, {"height_ang": -13.53, "role": "the reference", "stands_at_eV": 0.0, "r2SCAN": {"without_the_guest": {"stacking": "cubic", "neighbours_ang": "4 C at 1.884"}, "neighbours_ang": "3 C at 1.805", "move_off_the_site_ang": 0.25, "bader_charge_e": 0.3, "gap_on_a_mesh_that_misses_the_band_edges_eV": 0.53}}, {"height_ang": 14.15, "r2SCAN": {"without_the_guest": {"stacking": "hexagonal", "neighbours_ang": "3 C at 1.885, 1 C at 1.892"}, "neighbours_ang": "1 C at 1.786, 2 C at 1.801", "move_off_the_site_ang": 0.6, "bader_charge_e": 0.1, "gap_on_a_mesh_that_misses_the_band_edges_eV": 1.1}}], "relaxation_volume_at_the_reference_from_the_cell's_pressure_r2SCAN_ang3": 3.9, "clean_fault_r2SCAN": {"energy_mJ_per_m2": -3.8, "expansion_along_the_normal_ang": -0.014, "volume_for_each_site_ang3": 10.31}, "perfect_crystal_r2SCAN": {"space_group": "P6_3mc (186)", "unstrained_cell_to_which_the_indices_refer": {"a_ang": 3.076, "b_ang": 3.076, "c_ang": 10.071, "alpha": 90.0, "beta": 90.0, "gamma": 120.0}, "bulk_modulus_at_fixed_shape_and_sites_GPa": 228, "unstrained_gap_on_its_own_denser_mesh_eV": 2.61}, "structures_r2SCAN": {"about": "The atoms are those nearest the guest, in Å from it, with z along the fault's normal.", "cell_ang": [[9.228, -5.328, 0.0], [0.0, 10.655, 0.0], [-1.538, -0.888, 30.199]], "at_a_height_of_-0.95_ang": ["S 0.000 0.000 0.000", "C -1.556 -0.898 -0.136", "C 0.000 1.797 -0.136", "C 1.556 -0.898 -0.136", "C 0.001 0.000 2.552", "Si -1.535 -0.886 -2.035", "Si 0.000 1.772 -2.035", "Si 1.535 -0.886 -2.035", "Si 1.556 2.660 0.570", "Si 3.082 0.018 0.570", "Si -1.526 -2.678 0.570", "Si 1.526 -2.678 0.570", "Si -3.082 0.018 0.570", "Si -1.556 2.660 0.570", "C 1.549 0.894 -2.629", "C -1.549 0.894 -2.629", "C 0.000 -1.789 -2.629"], "at_the_reference": ["S 0.000 0.000 0.000", "C -0.136 -1.668 -0.674", "C 1.377 0.951 -0.674", "C -0.118 0.068 1.801", "C -2.072 1.196 -0.862", "Si 2.932 0.091 -0.071", "Si 1.387 -2.584 -0.071", "Si 1.406 -0.812 2.456", "Si -1.747 -0.781 2.405", "Si -0.197 1.903 2.405", "Si 1.305 2.786 -0.085", "Si -1.761 -2.524 -0.085", "Si -0.208 -1.632 -2.618", "Si 1.309 0.995 -2.618", "C -0.235 0.136 -3.220", "Si -1.796 2.794 -0.131", "Si -3.318 0.158 -0.131", "Si -1.823 1.052 -2.608", "C 2.884 -1.665 -0.712", "C 2.907 0.105 1.807", "C 1.362 -2.570 1.807"]}, "notes_on_the_results": {"doubts": ["The lowest form found isn't the same at every site, so a lower one may have been missed at some.", "The guest or a neighbour lies off its site at the reference, and some sites have another form or direction, which feels its images differently. In five such cases, our DFT code's r²SCAN energies in a cell with twice the sites differed by 0.01 to 0.04 eV (2 to 28%) at the main site, and by up to 0.09 eV at others."]}, "run_times": ["r²SCAN relaxation of the perfect crystal, in VASP (8 atoms): 614 s on 16 vCPUs (AMD EPYC).", "r²SCAN relaxation of a fault, with single points of it and of the perfect crystal, in VASP (24 atoms): 585 s on 32 vCPUs (AMD EPYC).", "a search of a guest's sites and forms on the learned potential PET-MAD (288 atoms): 132 s on 16 vCPUs (Intel Xeon).", "r²SCAN runs of the wide cell without a guest, in VASP, 2 runs (288 atoms): 2,003 to 6,563 s each on 32 vCPUs (AMD EPYC).", "r²SCAN relaxation and single point of a guest at one site, in VASP, 42 runs (288 atoms): 2,264 to 10,578 s each on 32 vCPUs (AMD EPYC, Intel Xeon).", "HSE06 single points on r²SCAN's structures, in VASP, 3 runs (288 atoms): 2,358 to 3,782 s each on 32 vCPUs (AMD EPYC).", "PBEsol search for the perfect crystal's volume, in VASP (8 atoms): 41 s on 16 vCPUs (AMD EPYC).", "PBEsol single points on r²SCAN's structures, in VASP, 3 runs (288 atoms): 504 to 2,613 s each on 32 vCPUs (AMD EPYC)."]}